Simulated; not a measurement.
{"formula": "RaSr3Ti4O12", "space_group": "P4/mmm", "property": "band gap", "method": {"name": "HSE06, without phonons or spin–orbit coupling, but for the values that name the coupling", "program": "dft", "known_error": "In our tests on 25 oxides of early transition metals to which it gave 2 to 4 eV, HSE06 missed the measured gap, mostly an edge of absorption, by 0.4 eV on average, and was usually too wide."}, "notes": ["Whether the gap is direct is left open, since the calculated cell is nearly 4 copies of a smaller one, whose bands it folds together.", "The change that spin–orbit coupling makes to the gap is from HSE06 made self-consistent with it.", "The remaining notes are on the crystal's structure and ground state.", "Nearly all the compounds of Ra from which the hull is built are copies of like elements' compounds, so a missing competing phase is likelier than usual."], "values": {"band_gap_eV": 3.27, "gap_type": null, "least_direct_gap_eV": null, "band_gap_with_spin_orbit_eV": 3.19}, "structure": {"cell": {"a": 3.944, "c": 15.784}, "sites": [["Ra", "1a", 0, 0, 0], ["Sr", "1b", 0, 0, 0.5], ["Sr", "2g", 0, 0, 0.2539], ["Ti", "2h", 0.5, 0.5, 0.1315], ["Ti", "2h", 0.5, 0.5, 0.377], ["O", "1c", 0.5, 0.5, 0], ["O", "1d", 0.5, 0.5, 0.5], ["O", "2h", 0.5, 0.5, 0.2538], ["O", "4i", 0, 0.5, 0.1338], ["O", "4i", 0, 0.5, 0.3771]], "relaxed_in": "r²SCAN", "starting_structure": "a guess, made by putting other elements into another crystal's structure, with its cell estimated from like compounds, by learned potentials and a fit to DFT's volumes"}, "ground_state": {"method": "r²SCAN", "program": "dft", "energy_above_hull_meV_per_atom": 11, "band_gap_eV": 2.21, "band_gap_with_spin_orbit_eV": 2.17, "magnetic_order": "none"}, "run_times": {"this_property": ["HSE06 single point with band energies (20 atoms, 36 k-points, bands at 3 k-points): 13 s on 32 vCPUs (Intel Xeon).", "HSE06 single point with band energies (20 atoms, 18 k-points, bands at 1 k-point): 6 s on 16 vCPUs (AMD EPYC).", "HSE06+SOC single point with band energies (20 atoms, 18 k-points, bands at 1 k-point): 3.4 min on 32 vCPUs (Intel Xeon).", "Together these used 2.0 vCPU-hours."]}}